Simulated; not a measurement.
{"series": "Ordered monolayers: R = pentafluorophenyl; R–SH → RS* + H*", "what_changes": "the face", "about": "These values are gathered from the members' own records, and the series may have further members that aren't given here. A pair of members is compared in the methods that have both. The methods disagree on it if two put it in opposite orders, each by more than any stated margin, and it's otherwise too close to tell if one is within that margin. Signs are counted likewise. A percentage is null where the mean size is within the margin. Agreement between methods doesn't show that they're right.", "quantities": [{"quantity": "the energy of the equation, per molecule, in eV", "methods_and_checks": ["Plane-wave PAW DFT in VASP 6.6.1, at 0 K with no vibrations. rev-vdW-DF2 relaxed the structures, and r²SCAN+rVV10, optB88-vdW and BEEF-vdW are single points on those. Each member's value is that of its density nearest to close packing, of up to three, leaving out any so crowded that a sparser layer is over 0.1 eV lower per molecule and lower even per area, and if possible any with an unbound molecule. Its note gives that density, which also moves its values. These calculations missed our marks against measured monolayers, as their changes of work function are off by 69 to 87%, mostly too negative, and their energies are unchecked. A second, harder search of 55 random layers found a packing over 0.1 eV lower for 3 of them, by up to 0.3 eV (16%). It moved their changes of work function, which depend strongly on the packing, by about 0.14 eV (12%) on average, and by up to 1.6 eV."], "members": [{"member": "bare AlN(10-10)", "note": "At 3.24 molecules per nm².", "rev-vdW-DF2": -3.52, "r²SCAN+rVV10": -3.88, "optB88-vdW": -3.79, "BEEF-vdW": -3.16}, {"member": "bare Cu₂O(111)", "note": "At 3.23 molecules per nm². The molecules have pulled 1 Cu a cell out of the face, so they may go on to etch it.", "rev-vdW-DF2": -2.14, "r²SCAN+rVV10": -2.46, "optB88-vdW": -2.36, "BEEF-vdW": -1.88}, {"member": "bare GaN(10-10)", "note": "At 4.06 molecules per nm².", "rev-vdW-DF2": -2.87, "r²SCAN+rVV10": -3.2, "optB88-vdW": -3.14, "BEEF-vdW": -2.63}, {"member": "bare anatase TiO₂(101)", "note": "At 3.45 molecules per nm².", "rev-vdW-DF2": -0.94, "r²SCAN+rVV10": -1.2, "optB88-vdW": -1.21, "BEEF-vdW": -0.56}, {"member": "bare monoclinic HfO₂(-111)", "note": "At 3.44 molecules per nm². Protons moved as it relaxed. In each cell the molecules have given 2 to the face, where by the equation they give 3. The values are of the relaxed structure.", "rev-vdW-DF2": -1.63, "r²SCAN+rVV10": -1.94, "optB88-vdW": -1.88, "BEEF-vdW": -1.21}, {"member": "bare monoclinic HfO₂(001)", "note": "At 3.79 molecules per nm².", "rev-vdW-DF2": -1.64, "r²SCAN+rVV10": -2.0, "optB88-vdW": -1.9, "BEEF-vdW": -1.16}, {"member": "bare monoclinic WO₃(001)", "note": "At 3.69 molecules per nm². Protons moved as it relaxed. In each cell the molecules have given none to the face, where by the equation they give 2. The values are of the relaxed structure.", "rev-vdW-DF2": -0.91, "r²SCAN+rVV10": -1.07, "optB88-vdW": -1.2, "BEEF-vdW": -0.63}, {"member": "bare monoclinic ZrO₂(-111)", "note": "At 3.38 molecules per nm².", "rev-vdW-DF2": -1.53, "r²SCAN+rVV10": -1.86, "optB88-vdW": -1.77, "BEEF-vdW": -1.07}, {"member": "bare rutile SnO₂(110)", "note": "At 3.11 molecules per nm².", "rev-vdW-DF2": -1.98, "r²SCAN+rVV10": -2.35, "optB88-vdW": -2.22, "BEEF-vdW": -1.64}, {"member": "bare rutile TiO₂(110)", "note": "At 2.61 molecules per nm².", "rev-vdW-DF2": -1.07, "r²SCAN+rVV10": -1.31, "optB88-vdW": -1.31}, {"member": "bare wurtzite ZnO(10-10)", "note": "At 3.98 molecules per nm².", "rev-vdW-DF2": -2.13, "r²SCAN+rVV10": -2.41, "optB88-vdW": -2.4, "BEEF-vdW": -1.95}, {"member": "bare α-Al₂O₃(0001)", "note": "At 3.41 molecules per nm².", "rev-vdW-DF2": -1.84, "r²SCAN+rVV10": -2.07, "optB88-vdW": -2.12, "BEEF-vdW": -1.58}]}, {"quantity": "the change of work function, in eV", "methods_and_checks": ["Plane-wave PAW DFT in VASP 6.6.1, at 0 K with no vibrations. rev-vdW-DF2 relaxed the structures, and r²SCAN+rVV10, optB88-vdW and BEEF-vdW are single points on those. Each member's value is that of its density nearest to close packing, of up to three, leaving out any so crowded that a sparser layer is over 0.1 eV lower per molecule and lower even per area, and if possible any with an unbound molecule. Its note gives that density, which also moves its values. These calculations missed our marks against measured monolayers, as their changes of work function are off by 69 to 87%, mostly too negative, and their energies are unchecked. A second, harder search of 55 random layers found a packing over 0.1 eV lower for 3 of them, by up to 0.3 eV (16%). It moved their changes of work function, which depend strongly on the packing, by about 0.14 eV (12%) on average, and by up to 1.6 eV."], "members": [{"member": "bare AlN(10-10)", "note": "At 3.24 molecules per nm².", "rev-vdW-DF2": 0.59, "r²SCAN+rVV10": 0.61, "optB88-vdW": 0.61}, {"member": "bare Cu₂O(111)", "note": "At 3.23 molecules per nm². The molecules have pulled 1 Cu a cell out of the face, so they may go on to etch it.", "rev-vdW-DF2": 0.09, "r²SCAN+rVV10": 0.05, "optB88-vdW": 0.1, "BEEF-vdW": 0.21}, {"member": "bare GaN(10-10)", "note": "At 4.06 molecules per nm².", "rev-vdW-DF2": 0.87, "r²SCAN+rVV10": 0.89, "optB88-vdW": 0.91, "BEEF-vdW": 1.05}, {"member": "bare anatase TiO₂(101)", "note": "At 3.45 molecules per nm².", "rev-vdW-DF2": 0.81, "r²SCAN+rVV10": 0.9, "optB88-vdW": 0.82, "BEEF-vdW": 0.91}, {"member": "bare monoclinic HfO₂(-111)", "note": "At 3.44 molecules per nm². Protons moved as it relaxed. In each cell the molecules have given 2 to the face, where by the equation they give 3. The values are of the relaxed structure.", "rev-vdW-DF2": 0.45, "r²SCAN+rVV10": 0.44, "optB88-vdW": 0.47, "BEEF-vdW": 0.56}, {"member": "bare monoclinic HfO₂(001)", "note": "At 3.79 molecules per nm².", "rev-vdW-DF2": 0.2, "r²SCAN+rVV10": 0.2, "optB88-vdW": 0.22, "BEEF-vdW": 0.31}, {"member": "bare monoclinic WO₃(001)", "note": "At 3.69 molecules per nm². Protons moved as it relaxed. In each cell the molecules have given none to the face, where by the equation they give 2. The values are of the relaxed structure.", "rev-vdW-DF2": -0.21, "r²SCAN+rVV10": -0.24, "optB88-vdW": -0.19, "BEEF-vdW": -0.15}, {"member": "bare monoclinic ZrO₂(-111)", "note": "At 3.38 molecules per nm².", "rev-vdW-DF2": 0.93, "r²SCAN+rVV10": 0.97, "optB88-vdW": 0.96, "BEEF-vdW": 1.06}, {"member": "bare rutile SnO₂(110)", "note": "At 3.11 molecules per nm².", "rev-vdW-DF2": -0.22, "r²SCAN+rVV10": -0.18, "optB88-vdW": -0.21, "BEEF-vdW": -0.11}, {"member": "bare rutile TiO₂(110)", "note": "At 2.61 molecules per nm².", "rev-vdW-DF2": 0.41, "r²SCAN+rVV10": 0.45, "optB88-vdW": 0.42, "BEEF-vdW": 0.5}, {"member": "bare wurtzite ZnO(10-10)", "note": "At 3.98 molecules per nm².", "rev-vdW-DF2": 0.87, "r²SCAN+rVV10": 0.9, "optB88-vdW": 0.89, "BEEF-vdW": 1.03}, {"member": "bare α-Al₂O₃(0001)", "note": "At 3.41 molecules per nm².", "rev-vdW-DF2": 1.58, "r²SCAN+rVV10": 1.65, "optB88-vdW": 1.6, "BEEF-vdW": 1.68}]}]}